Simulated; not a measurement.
{"property": "binding of a point defect to a dislocation", "host": "Ta", "host_structure": "bcc", "dislocation": "⟨100⟩ edge dislocation", "burgers_vector": "⟨100⟩, 3.28 Å long", "line": "⟨011⟩", "glide_plane": "{011}", "defect": "Fe in place of Ta", "series": ["Substitutes for Ta, and its vacancy, at the ⟨100⟩ edge dislocation in Ta, by defect", "Fe in place of Ta at the dislocations of Ta, by dislocation", "Substitutional Fe at the ⟨100⟩ edge dislocation in bcc elements, by host"], "definition": "The defect's energy in the perfect crystal less that at its best place found at the core, each over the same cell without it, so that a positive value means attraction. The defect is defined by the atoms added and removed, and may take any shape.", "cell": "A periodic cell of 408 atoms, 9.3 Å long along the line, has two straight dislocations of opposite sign. Each lies 19 Å from the nearest other, and the cell was strained to cancel its mean normal stresses across the line, which leaves shear stresses of up to 0.1 GPa. One dislocation takes the defect.", "method": "Plane-wave PAW DFT in our DFT code, at 0 K, with no vibrations or spin–orbit coupling. Every run has a cutoff of 330 eV (the middle of its fade, and below the program's default for many elements), with our DFT code's larger frozen core for Ta, and Gaussian smearing of 0.25 eV. PBEsol relaxed the structures, at its own lattice. The values in r²SCAN and RPBE are single points on those, scaled to each one's own volume. Each supercell's energy follows our DFT code's search for lower electronic states, magnetic ones included. The reference is a perfect supercell of 252 atoms with the same length along the line. Forces are under 0.02 eV/Å, with the atoms over 11 Å across the line from the defect held, on a 1×1×2 k-mesh that is shifted by a quarter step. Half-shifted meshes of 2×2×7 and 3×3×7 in the two cells, run from the same moments with no new search, change PBEsol's binding by +0.00 eV, which is added to each method's value. They also decide between places within 0.08 eV.", "search": "At the core the learned potential PET-OMat made 47 relaxations, from unlike sites and from random leaps. DFT relaxed 4 structures: the lowest of those and some sites picked for their strain or bonding. The perfect crystal was searched likewise, with 1 in DFT.", "known_errors": "This kind of calculation narrowly missed its check against measurements. r²SCAN gave 9 of 13 bindings within a factor of 1.5 (median error 18%), while H in Al, N in Fe, O in Ta and Ag in Al were 36 to 70% too weak. Differences between like cases had 13 of 16 signs right, but a median error of 53%, where 50% was allowed. That covers only the hosts Al, Fe, Ni, Cu, Ag, Ta and W. In a test with embedded-atom potentials, this cell bound a vacancy 25% more strongly in W and 1% more strongly in Fe than a cell over twice as wide. In 5 DFT repeats, a line at least half as long again changed the binding by 0.015 eV (3%) on average. In 11 random cases, a search twice as wide and from another seed changed none by over 0.03 eV (3%). On nine bindings in Al, Cu, Mo and W, eight of them in smaller cells, r²SCAN in VASP differed by 0.012 eV (2%) on average, and by at most 0.035 eV (9%). On 27 in Al, Nb and Ta it differed by 0.029 eV (4%) on average, and most for Fe, whose moments differed too: by 0.12 eV (14%) in Ta, and by 0.23 eV in Nb, where our DFT code found no binding. In 58 tests of r²SCAN, PBEsol and RPBE on small cells, these settings gave forces within 0.5% of those at 600 eV with the default cores.", "binding_energy_eV": {"PBEsol": 1.7, "r²SCAN": 1.58, "RPBE": 1.58}, "agreement": "All find attraction. They span 0.12 eV, or 7% of their mean size.", "second_code": {"about": "r²SCAN single points on the same structures and k-points, in VASP at 520 eV with its own PAW files and from the same starting moments, without the finer meshes' correction.", "binding_eV": {"VASP": 1.73, "our DFT code": 1.58}}, "by_place": {"about": "PBEsol's binding at each unlike place that it relaxed, on the relaxations' mesh, plus the finer meshes' change of the best place's binding. So the other rows can be 0.1 eV off.", "columns": ["x from the core's middle (Å)", "y", "the clean site's volume (% over the crystal's)", "nearest atoms", "binding (eV)"], "rows": [[0.4, -1.3, -9.6, "9 Ta at 2.48–2.92 Å", 1.7], [-1.2, -1.3, -3.0, "9 Ta at 2.42–2.92 Å", 1.61], [1.7, 1.7, 23.6, "5 Ta at 2.29–2.61 Å", 0.14], [-13.6, -0.2, 0.0, "14 Ta at 2.73–3.30 Å", -0.02, "between the dislocations"]]}, "structures_in_PBEsol": {"about": "Of the main states. Atoms are given in Å from the guest, with z along the line, and at the core y normal to {011}. The crystal's nearest neighbours are 2.84 Å apart. A Löwdin charge depends on its basis, and suits only a comparison of the two places.", "clean_core": {"atoms_unlike_the_crystal's_by_common_neighbour_analysis_in_4.64_ang_of_line": {"other": 10}}, "at_the_core": {"ang_from_the_core's_middle": 1.3, "side": "the extra half-plane's (compressed)", "clean_site's_Voronoi_volume_percent_over_the_crystal's": -9.6, "nearest_atoms": "9 Ta at 2.48–2.92 Å", "ang_off_its_site": 0.15, "host_atoms_that_moved_over_0.3_bonds": 0, "Lowdin_charge_e": 0.36, "moment_added_to_the_cell_muB": 0.0, "atoms": ["Fe 0.00 0.00 0.00", "Ta -1.53 -1.95 0.00", "Ta 1.54 -1.95 0.00", "Ta 0.21 2.53 0.00", "Ta -1.32 0.39 -2.19", "Ta -1.32 0.39 2.19", "Ta 1.36 0.43 2.20", "Ta 1.36 0.43 -2.20", "Ta -2.81 0.67 0.00", "Ta 2.86 0.62 0.00", "Ta 0.01 -2.07 2.32", "Ta 0.01 -2.07 -2.33", "Ta -3.07 -1.84 2.31", "Ta -3.07 -1.84 -2.31", "Ta 3.08 -1.84 2.31"]}, "in_the_perfect_crystal": {"nearest_atoms": "14 Ta at 2.74–3.30 Å", "ang_off_its_site": 0.0, "host_atoms_that_moved_over_0.3_bonds": 0, "Lowdin_charge_e": 0.37, "moment_added_to_the_cell_muB": 0.0, "atoms": ["Fe 0.00 0.00 0.00", "Ta 1.58 2.24 0.00", "Ta -1.59 -2.24 0.00", "Ta -1.59 2.24 0.00", "Ta 1.59 -2.24 0.00", "Ta 1.59 0.00 2.25", "Ta -1.59 0.00 -2.25", "Ta 1.59 0.00 -2.25", "Ta -1.59 0.00 2.25", "Ta 3.29 0.00 0.00", "Ta -3.29 0.00 0.00", "Ta 0.00 2.33 2.33", "Ta 0.00 -2.33 -2.33", "Ta 0.00 2.33 -2.34", "Ta 0.00 -2.33 2.34"]}}, "run_times": ["PBEsol relaxation of the host alone in the dipole's cell, with a search for lower electronic states, in our DFT code (408 atoms): 94 s on one H100.", "a search of a defect's sites and shapes, with the learned potential PET-OMat, 2 runs (252 to 408 atoms): 46 to 91 s each on 16 vCPUs (Intel Xeon).", "PBEsol relaxation of the defect in the dipole's cell, with a search for lower electronic states, in our DFT code, 4 runs (408 atoms): 89 to 141 s each on one H100.", "PBEsol single point of the host alone in the dipole's cell, on a finer mesh, in our DFT code (408 atoms): 31 s on one H100.", "PBEsol single point of the defect in the dipole's cell, on a finer mesh, in our DFT code (408 atoms): 33 s on one H100.", "r²SCAN single point of the defect in the dipole's cell, with a search for lower electronic states, in our DFT code (408 atoms): 108 s on one H100.", "r²SCAN single point of the host alone in the dipole's cell, with a search for lower electronic states, in our DFT code (408 atoms): 131 s on one H100.", "RPBE single point of the defect in the dipole's cell, with a search for lower electronic states, in our DFT code (408 atoms): 58 s on one H100.", "RPBE single point of the host alone in the dipole's cell, with a search for lower electronic states, in our DFT code (408 atoms): 87 s on one H100.", "PBEsol relaxation of the host alone in the perfect supercell, with a search for lower electronic states, in our DFT code (252 atoms): 33 s on one H100.", "PBEsol relaxation of the defect in the perfect supercell, with a search for lower electronic states, in our DFT code (252 atoms): 35 s on one H100.", "PBEsol single point of the host alone in the perfect supercell, on a finer mesh, in our DFT code (252 atoms): 27 s on one H100.", "PBEsol single point of the defect in the perfect supercell, on a finer mesh, in our DFT code (252 atoms): 24 s on one H100.", "r²SCAN single point of the defect in the perfect supercell, with a search for lower electronic states, in our DFT code (252 atoms): 35 s on one H100.", "r²SCAN single point of the host alone in the perfect supercell, with a search for lower electronic states, in our DFT code (252 atoms): 57 s on one H100.", "RPBE single point of the defect in the perfect supercell, with a search for lower electronic states, in our DFT code (252 atoms): 47 s on one H100.", "RPBE single point of the host alone in the perfect supercell, with a search for lower electronic states, in our DFT code (252 atoms): 38 s on one H100."]}